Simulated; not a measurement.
{"reaction": "Pt(CH3)2(CO)2 + Zn(C2H5)2 → Pt(C2H5)(CH3)(CO)2 + Zn(C2H5)(CH3)", "what": "Exchange of ligands in the gas: CH3 on Pt changes places with C2H5 on the Zn of Zn(C2H5)2.", "about": "One reaction of two uncharged molecules in the gas. The first is a precursor for atomic layer or chemical vapour deposition, a fragment of one or the product of its earlier exchanges, and the other a co-reactant, etchant, by-product or radical that it may meet. Such reactions run where doses overlap, and are only analogues of those on a surface. The reaction was listed by rule, so the same pair may react faster in another way, and its molecules may never have been made. Each is taken as a monomer, though some, such as BH3 and many of Al's, dimerise. Formulas show which atoms are joined, and no multiple bonds.", "method": {"program": "PySCF 2.15.1, in Gaussian basis sets with density fitting. Elements beyond Kr have scalar-relativistic core potentials, and lighter ones no relativity.", "search": "The learned potential OrbMol-v2 searched each molecule's shapes, conformers and spins. It sought the path from random guesses with the bonds half made, and by drawing the free molecules together, and followed each saddle down on both sides. Isomers of one complex are taken to interconvert freely.", "structures": "The lowest few forms of each molecule and the lowest path's saddles were relaxed in ωB97X-D3(BJ), in def2-TZVP with def2-SVP on C and H. So were that path's intermediates, and the reactants' complex and the deepest one where the potential binds them by over 34 kJ/mol, in one whole spin. That functional also gave the harmonic vibrations (by finite differences), the dipoles, the Mayer bond orders and the Hirshfeld charges, whose free atoms are spherical, spin-restricted Hartree–Fock ones.", "energies": "Single points on those structures in def2-TZVPD, with no counterpoise correction. ωB97M-V is the main method, and each molecule has the spin that is lowest in it. Open shells are unrestricted, and so is a singlet saddle, pair's complex or molecule with a partly filled d shell, where ωB97X-D3(BJ) finds that lower. Those states were tested for stability only in that functional, from which the others start. The d⁰ molecules of Cr, Ru and Os were tested too, unless a doubt says otherwise, but are taken as open shells only where all four functionals prefer that by 8 kJ/mol or more, since exact exchange favours it. Other singlet molecules are restricted and untested. r²SCAN has no exact exchange, and usually puts barriers too low. Spin–orbit coupling is left out, but for the levels of free O, OH and halogen atoms, which are from separate first-order PBE0 runs in our DFT code.", "CCSD(T)": "On restricted Hartree–Fock orbitals with a frozen core, in def2-TZVPP, plus MP2's change on going to def2-QZVPP. It isn't extrapolated to a complete basis. Transition metals' outer s and p shells, and the d shells of Ga to Br and In to I, are correlated in these valence bases with no counterpoise correction, which overbinds their saddles and complexes (by up to 26 kJ/mol, or 39%, in a few tests in MP2).", "thermal_terms": "Ideal gases at 1 bar, of rigid rotors with unscaled harmonic vibrations, each in one conformer. The entropy of modes under about 100 cm⁻¹ is damped by Grimme's formula. All the methods share these terms."}, "known_errors": ["Against measurements on small molecules, ωB97M-V missed three of our five marks. Its reaction enthalpies are off by 7 kJ/mol on average (8%) in 27 cases with no transition metal, which passed, and by 20 (24%) in 14 with one, which missed. Its 16 rates of abstraction are off threefold on average, which passed. Its 12 other rates are off twentyfold, and their changes between like cases by 106%, which missed. The worst are its only two of transition metals: Ti(NMe2)4 with NH3 is ten million times too slow, for no known reason, and Fe(CO)4 with H2, which changes spin, 20,000 times too fast. Its 20 activation energies are off by 7 kJ/mol (42%), which missed. In that order CCSD(T), which lacks that Ti case, is off by 6%, 16%, elevenfold, eightfold and 21%. Four more cases have no calculated rate. Nearly all the rates are of silanes and germanes, and none is of Mo, W, Ru, Rh or Ir, nor of an exchange between centres, a silylation, an addition to an oxo or a transfer of O.", "In 47 random cases with a rate, most of them small, a separate search from other random starts gave one over ten times higher in 1 (2%), by 300,000 times, and over ten times lower in 2.", "DFT refines only the potential's lowest saddle for a stage, unless that fails. "], "molecules": {"Pt(CH3)2(CO)2": {"spin": "singlet", "reacting_bonds": ["Pt–C 2.09 Å, order 0.88"], "charges_e": ["Pt +0.27"], "dipole_D": 1.46, "symmetry_number": 2}, "Zn(C2H5)2": {"spin": "singlet", "reacting_bonds": ["Zn–C 1.96 Å, order 0.97"], "charges_e": ["Zn +0.48"], "dipole_D": 0.13, "symmetry_number": 2}, "Pt(C2H5)(CH3)(CO)2": {"spin": "singlet", "reacting_bonds": ["Pt–C 2.09 Å, order 0.84"], "charges_e": ["Pt +0.27"], "dipole_D": 1.38, "symmetry_number": 1}, "Zn(C2H5)(CH3)": {"spin": "singlet", "reacting_bonds": ["Zn–C 1.94 Å, order 1.01"], "charges_e": ["Zn +0.48"], "dipole_D": 0.09, "symmetry_number": 1}}, "reaction_enthalpy_at_298_K_kJ_mol": {"ωB97M-V": -11.4, "PW6B95-D3(BJ)": -10.8, "PBE0-D3(BJ)": -10.8, "r²SCAN-D4": -11.4, "CCSD(T)": -11.9, "range": "1.1 kJ/mol, 10% of their mean size", "signs": "agree"}, "of_which_zero_point_kJ_mol": -0.2, "reaction_entropy_at_298_K_J_mol_K": -0.3, "ωB97M-V_reaction_free_energy_at_1_bar_kJ_mol": {"100 °C": -11.3, "200 °C": -11.4, "300 °C": -11.4, "400 °C": -11.5}, "paths": [{"whole_spin": "singlet", "tries": 288, "path": "None was found, which doesn't show that the reaction is slow."}], "run_times": ["search over shapes, conformers and spins, with the learned potential OrbMol-v2, 4 runs (12 to 16 atoms): 16 to 70 s each on 4 vCPUs (AMD EPYC, Intel Xeon).", "ωB97X-D3(BJ) relaxations and vibrations, and single points in four functionals, in PySCF, 3 runs (13 to 16 atoms): 303 to 940 s each on 8 vCPUs (AMD EPYC).", "ωB97X-D3(BJ) relaxations and vibrations, and single points in four functionals, in PySCF (12 atoms): 303 s on 4 vCPUs (Intel Xeon).", "search for a reaction's path, with the learned potential OrbMol-v2, 2 runs (28 atoms): 1,693 to 1,930 s each on 16 vCPUs (AMD EPYC, Intel Xeon).", "CCSD(T) in a triple-zeta basis, and MP2 in that and a quadruple-zeta one, in PySCF, 2 runs (13 to 15 atoms): 1,568 to 2,012 s each on 16 vCPUs (AMD EPYC, Intel Xeon).", "CCSD(T) in a triple-zeta basis, and MP2 in that and a quadruple-zeta one, in PySCF (16 atoms): 3,449 s on 32 vCPUs (AMD EPYC).", "CCSD(T) in a triple-zeta basis, and MP2 in that and a quadruple-zeta one, in PySCF (12 atoms): 575 s on 8 vCPUs (AMD EPYC)."]}